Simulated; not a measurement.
{"material": "Pnma Ir₃Si₄(100) on C2/c Ta₂O₅(100)", "family": "metals on semiconductors and insulators", "design": {"substrate": "Ta2O5", "film": "Ir3Si4", "fit": 1}, "method": "One abrupt interface between two stoichiometric slabs in vacuum, at 0 K, with the film strained to the substrate. Indices are on the axes of each space group's standard setting. Each crystal was relaxed beforehand in r²SCAN+rVV10 in VASP. The learned potential PET-MAD ranked its faces and endings, and with D3 chose the arrangement, and but for magnetic metals and some other magnets set the film's thinning and inner displacements and each slab's far face, which DFT holds as they are. r²SCAN+rVV10 in our DFT code (PAW, 480 eV, dipole correction) relaxed up to 6 Å on each side of the interface, and the same atoms of each slab alone, for up to three pairs of endings. The values are those of the pair with the highest work of separation less the cost of its two cuts, which is the potential's less what the bare slabs gain in DFT. Band edges are those of the unstrained bulk crystals in HSE06, plus any spin–orbit shift from r²SCAN in VASP, lined up by the atoms' potentials in each slab's middle, and followed to the interface along any field there.", "check_against_measurements": {"summary": "The barriers were compared with published measurements on 249 pairs, whatever face was measured and with a pair's two barriers related by its measured gap, and were 0.45 eV off for electrons and 0.53 for holes (root mean square), with the largest misses on wide gaps. Their differences between two substrates under one metal beat predicting none, though for electrons only narrowly without the gaps of over 5 eV, but those between two metals on one substrate didn't: they were 0.44 eV off against 0.38, though 70% of those measured at 0.2 eV or more had the right sign. The works were compared with those of 62 pairs, mostly from liquid drops on ceramics or glass and then raised by 28% (the median by which the solid metals' calculated surface energies exceed their liquids' measured surface tensions), and were 0.76 J/m² too high on average, most of all on nitrides, SiC and diamond, and their differences were worse than predicting none (1.04 against 0.54 J/m²). The dipole is unchecked. Where two metals' barriers were calculated to differ by 0.65 eV or more, the measured difference was typically a third of that, so a ranking of metals is the calculation's, and may not hold in real contacts. The 25 electron barriers that were calculated at 0.6 eV or less, with 1.5 eV or more for holes, were 0.5 eV too low on average. About a fifth of the library was added after this comparison: most of its magnets, ordered alloys and semimetals, every crystal of over 24 atoms, and those with Pr, Nd or a noble gas. Eleven electron barriers with those metals, seven of them Cr's, were then 0.77 eV off, or 0.43 without Cr on BN, which was 2.2 eV too low. Three more were stopped unfinished.", "properties": {"electron barrier": {"bar": "missed, with an error in a change of substrate of 0.63 eV, against a bar of 0.40 and 1.31 for predicting no change", "least_change_taken_as_resolved": "0.65 eV"}, "hole barrier": {"bar": "missed, with an error in a change of substrate of 0.80 eV, against a bar of 0.40 and 1.71 for predicting no change", "least_change_taken_as_resolved": "0.8 eV"}}, "failed": {"a barrier's change between two metals on one substrate": "an error of 0.44 eV, against a bar of 0.40 and 0.38 for predicting no change", "work of separation": "an error in a change of 1.04 J/m², against a bar of 0.45 and 0.54 for predicting no change"}}, "known_limit": "Against measurements of liquid metals on crystals with a gap, this method's works of separation did worse than predicting no change. They are those of ideal, clean faces, and can be many times the measured ones, above all on diamond, SiC and nitrides. Our DFT code often warns that a k-mesh, which is shifted off Γ, lacks the crystal's symmetry. For 107 bulk crystals with that warning, the HSE06 gaps were within 0.1 eV of VASP's. Its effect on the slabs is untested.", "warnings": ["This is the B form of Ta₂O₅, which is made under pressure, and not the form of usual films.", "Only those faces of Ir₃Si₄ that have small cells were tried, so it may have one of lower energy.", "Nothing tests how far the two crystals would react in time, or whether this interface could be grown. Other faces, endings or oxygen contents can give very different values."], "substrate": {"formula": "Ta2O5", "space_group": "C2/c", "lattice_lengths_A": [12.798, 4.838, 5.511], "face": "(100)", "cells_in_the_ending": 1, "outer_planes_before_relaxing": "O₂, Ta₂ at 0.8 Å, O₂ at 1.2 Å, O₂ at 2.5 Å", "on_the_relaxed_bare_face": "each element's outermost atom lies at a depth of 0.0 Å for O and 0.9 Å for Ta", "hse06_gap_eV": 4.69, "r2scan_rvv10_gap_without_spin_orbit_coupling_eV": 3.68, "spin_orbit_coupling_included": true, "bare_ionisation_energy_eV": 8.86, "bare_electron_affinity_eV": 4.17}, "film": {"formula": "Ir3Si4", "space_group": "Pnma", "lattice_lengths_A": [18.859, 3.691, 5.79], "face": "(100)", "cells_in_the_ending": 1, "outer_planes_before_relaxing": "Si, Si at 1.0 Å, Ir₂ at 1.6 Å, Si at 2.6 Å", "on_the_relaxed_bare_face": "each element's outermost atom lies at a depth of 0.0 Å for Si and 1.6 Å for Ir", "note": "The lattice lengths are the unstrained crystal's, and the bare levels the strained film's.", "bare_work_function_eV": 4.64}, "fit": "4 cells of Ir₃Si₄(100) on 3 of Ta₂O₅(100), with [001] along [001], in 80.0 Å² and 238 atoms; the film is strained by −1.7% and −4.8% in the plane and +1.8% along its normal", "values": {"electron_barrier_eV": 0.47, "hole_barrier_eV": 4.22, "work_of_separation_J_per_m2": 1.52, "shortest_distance_across_A": 1.69, "interface_dipole_eV": 0.0}, "standard_errors": {}, "definitions": {"electron_barrier_eV": "The substrate's conduction edge less the Fermi level.", "hole_barrier_eV": "The Fermi level less the substrate's valence edge.", "work_of_separation_J_per_m2": "The energy to part the interface into two relaxed slabs, with the film still strained.", "shortest_distance_across_A": "The shortest distance between an atom of the substrate and one of the film.", "interface_dipole_eV": "How far joining raises the film's levels against the substrate's, from where a common vacuum level puts them."}, "search": ["the learned potential PET-MAD, with D3's dispersion, relaxed 48 placings of 3 pairs of endings, and has a work of separation of 1.57 J/m² for this one", "Ta₂O₅ ends, before relaxing and in one cell of its face, in O₂, Ta₂ at 0.8 Å, O₂ at 1.2 Å, O₂ at 2.5 Å", "Ir₃Si₄ ends, before relaxing and in one cell of its face, in Si, Si at 1.0 Å, Ir₂ at 1.6 Å, Si at 2.6 Å"], "other_endings": ["in the same DFT with Ir₃Si₄ ending in Si, Ir at 0.3 Å, Ir at 1.5 Å, Si at 1.9 Å, which ranks 0.41 J/m² behind: electron barrier 0.45 eV, hole barrier 4.23 eV, dipole +0.03 eV and work of separation 1.12 J/m², with a bare work function of 4.66 eV for Ir₃Si₄ and Si–O nearest across (its joined cell's furthest atom, of O, moved 0.90 Å)", "in the same DFT with Ir₃Si₄ ending in Si, Ir₂ at 1.0 Å, Si at 1.6 Å, Si at 2.6 Å, which ranks 0.46 J/m² behind: electron barrier 0.47 eV, hole barrier 4.21 eV, dipole +0.23 eV and work of separation 1.13 J/m², with a bare work function of 4.88 eV for Ir₃Si₄ and Si–O nearest across (its joined cell's furthest atom, of Ir, moved 0.95 Å)"], "bonding": "shortest distance across 1.69 Å (Si–O, the film's atom first); contacts within 1.17 times their covalent radii and 0.7 Å of both atoms' shortest: Si–O 5.0 per nm² at 1.69–1.80 Å, Si–Ta 3.8 per nm² at 2.66–3.19 Å, Ir–Ta 1.3 per nm² at 2.67 Å", "structure": {"cell_A": [[0.0, 5.511, 0.0], [-14.513, 0.0, 0.0], [0.0, 0.0, 51.2]], "symbols": "O O Ta Ta O O O O O O Ta Ta O O O O Ta Ta O O O O O O Ta Ta O O O O Ta Ta O O O O O O Ta Ta O O O O Ta Ta O O O O O O Ta Ta O O O O Ta Ta O O O O O O Ta Ta O O O O Ta Ta O O O O O O Ta Ta O O O O Ta Ta O O O O O O Ta Ta O O O O Ta Ta O O O O O O Ta Ta O O O O Ta Ta O O O O O O Ta Ta O O Si Ir Ir Si Si Si Ir Ir Si Si Ir Ir Si Si Si Ir Ir Si Si Si Ir Ir Si Si Ir Ir Si Si Si Ir Ir Si Si Si Ir Ir Si Si Ir Ir Si Si Si Ir Ir Si Si Si Ir Ir Si Si Ir Ir Si Si Si Ir Ir Si Si Si Ir Ir Si Si Ir Ir Si Si Si Ir Ir Si Si Si Ir Ir Si Si Ir Ir Si Si Si Ir Ir Si Si Si Ir Ir Si Si Ir Ir Si Si Si Ir Ir Si Si Si Ir Ir Si Si Ir Ir Si Si", "substrate_atoms": 126, "positions_from_the_learned_potential_A": [[-9.54, 5.14, 6.89], [-4.99, 2.39, 6.89], [-8.6, 3.65, 7.7], [-5.92, 0.89, 7.7], [-7.41, 2.12, 7.7], [-7.12, 4.88, 7.7], [-5.33, 0.99, 9.49], [-9.18, 3.74, 9.49], [-6.98, 2.86, 10.83], [-7.54, 0.11, 10.83], [-6.03, 1.34, 11.22], [-8.48, 4.09, 11.22], [-5.19, 5.05, 12.04], [-9.33, 2.29, 12.04], [-6.91, 1.22, 13.14], [-7.6, 3.98, 13.14], [-6.07, 4.94, 13.96], [-8.44, 2.19, 13.96], [-5.11, 3.41, 14.35], [-9.4, 0.66, 14.35], [-7.72, 2.55, 15.69], [-6.8, 5.3, 15.69], [-9.4, 4.44, 17.04], [-5.11, 1.68, 17.04], [-8.44, 2.91, 17.42], [-6.07, 0.15, 17.42], [-7.6, 1.12, 18.24], [-6.91, 3.88, 18.24], [-9.32, 2.79, 19.36], [-5.17, 0.05, 19.38], [-8.49, 0.97, 20.14], [-6.07, 3.73, 20.1], [-7.52, 4.97, 20.58], [-6.96, 2.21, 20.58], [-5.26, 4.14, 21.87], [-9.19, 1.32, 21.87], [-7.02, 0.32, 23.54], [-7.38, 3.13, 23.5], [-5.87, 4.36, 23.59], [-8.46, 1.61, 23.63], [-5.04, 2.69, 24.56], [-9.54, 5.38, 24.45], [-4.7, 5.14, 6.89], [-0.15, 2.39, 6.89], [-3.76, 3.65, 7.7], [-1.08, 0.89, 7.7], [-2.57, 2.12, 7.7], [-2.28, 4.88, 7.7], [-0.5, 0.99, 9.49], [-4.35, 3.74, 9.49], [-2.14, 2.86, 10.83], [-2.7, 0.11, 10.83], [-1.19, 1.34, 11.22], [-3.64, 4.09, 11.22], [-0.35, 5.05, 12.04], [-4.49, 2.29, 12.04], [-2.07, 1.22, 13.14], [-2.77, 3.98, 13.14], [-1.23, 4.94, 13.96], [-3.61, 2.19, 13.96], [-0.27, 3.41, 14.35], [-4.56, 0.66, 14.35], [-2.88, 2.55, 15.69], [-1.96, 5.3, 15.69], [-4.56, 4.44, 17.04], [-0.27, 1.68, 17.04], [-3.61, 2.91, 17.42], [-1.23, 0.15, 17.42], [-2.77, 1.12, 18.24], [-2.07, 3.88, 18.24], [-4.48, 2.8, 19.37], [-0.36, 0.04, 19.37], [-3.62, 0.99, 20.11], [-1.2, 3.75, 20.12], [-2.69, 5.0, 20.58], [-2.13, 2.24, 20.56], [-0.52, 4.11, 21.97], [-4.22, 1.42, 21.97], [-2.0, 0.45, 23.63], [-2.61, 3.24, 23.68], [-1.06, 4.31, 23.71], [-3.57, 1.52, 23.68], [-0.33, 2.58, 24.6], [-4.52, 5.49, 24.37], [-14.38, 5.14, 6.89], [-9.82, 2.39, 6.89], [-13.44, 3.65, 7.7], [-10.76, 0.89, 7.7], [-12.24, 2.12, 7.7], [-11.96, 4.88, 7.7], [-10.17, 0.99, 9.49], [-14.02, 3.74, 9.49], [-11.81, 2.86, 10.83], [-12.37, 0.11, 10.83], [-10.87, 1.34, 11.22], [-13.32, 4.09, 11.22], [-10.02, 5.05, 12.04], [-14.17, 2.29, 12.04], [-11.75, 1.22, 13.14], [-12.44, 3.98, 13.14], [-10.91, 4.94, 13.96], [-13.28, 2.19, 13.96], [-9.95, 3.41, 14.35], [-14.24, 0.66, 14.35], [-12.55, 2.55, 15.69], [-11.63, 5.3, 15.69], [-14.24, 4.44, 17.04], [-9.95, 1.68, 17.04], [-13.28, 2.91, 17.42], [-10.91, 0.15, 17.42], [-12.44, 1.12, 18.24], [-11.75, 3.88, 18.24], [-14.16, 2.81, 19.38], [-10.03, 0.03, 19.35], [-13.32, 0.98, 20.16], [-10.9, 3.72, 20.08], [-12.4, 4.96, 20.56], [-11.82, 2.21, 20.57], [-10.14, 4.17, 21.82], [-14.09, 1.31, 21.9], [-11.86, 0.41, 23.33], [-12.57, 3.26, 23.22], [-10.92, 4.2, 23.49], [-13.28, 1.53, 23.64], [-10.05, 2.64, 24.07], [-14.15, 5.4, 24.76], [-4.77, 4.9, 44.31], [-2.96, 0.8, 43.95], [-4.77, 3.01, 42.85], [-2.96, 4.5, 42.51], [-2.96, 1.52, 41.75], [-4.77, 4.04, 40.74], [-2.96, 5.26, 40.09], [-4.77, 1.85, 40.07], [-2.96, 3.05, 39.07], [-4.77, 0.29, 38.28], [-2.96, 4.61, 37.25], [-4.77, 2.49, 37.23], [-2.96, 1.28, 36.6], [-4.77, 4.23, 35.59], [-4.77, 1.75, 34.84], [-2.96, 0.17, 34.47], [-4.77, 3.6, 33.27], [-2.96, 2.01, 32.9], [-2.96, 5.05, 32.15], [-4.76, 2.49, 31.12], [-2.95, 1.3, 30.43], [-4.74, 4.71, 30.58], [-2.91, 3.48, 29.39], [-4.71, 0.74, 28.66], [-2.85, 1.92, 27.41], [-4.75, 4.02, 27.82], [-2.88, 5.15, 27.03], [-4.89, 2.39, 26.23], [-8.4, 4.9, 44.31], [-6.59, 0.8, 43.95], [-8.4, 3.01, 42.85], [-6.59, 4.5, 42.51], [-6.58, 1.52, 41.75], [-8.4, 4.04, 40.74], [-6.59, 5.26, 40.09], [-8.4, 1.85, 40.07], [-6.59, 3.05, 39.07], [-8.4, 0.29, 38.28], [-6.58, 4.61, 37.25], [-8.4, 2.49, 37.23], [-6.59, 1.28, 36.6], [-8.4, 4.23, 35.59], [-8.4, 1.75, 34.84], [-6.59, 0.17, 34.47], [-8.4, 3.6, 33.27], [-6.59, 2.01, 32.9], [-6.59, 5.05, 32.15], [-8.43, 2.49, 31.12], [-6.6, 1.29, 30.56], [-8.43, 4.67, 30.49], [-6.6, 3.52, 29.53], [-8.51, 0.69, 28.65], [-6.61, 1.89, 27.77], [-8.62, 3.95, 27.64], [-6.66, 5.13, 27.07], [-8.4, 2.11, 26.24], [-12.03, 4.9, 44.31], [-10.21, 0.8, 43.95], [-12.03, 3.01, 42.85], [-10.21, 4.5, 42.51], [-10.21, 1.52, 41.75], [-12.03, 4.04, 40.74], [-10.22, 5.26, 40.09], [-12.03, 1.85, 40.07], [-10.21, 3.05, 39.07], [-12.03, 0.29, 38.28], [-10.21, 4.61, 37.25], [-12.03, 2.49, 37.23], [-10.21, 1.28, 36.6], [-12.03, 4.23, 35.59], [-12.03, 1.75, 34.84], [-10.21, 0.17, 34.47], [-12.03, 3.6, 33.27], [-10.21, 2.01, 32.9], [-10.21, 5.05, 32.15], [-12.02, 2.47, 31.13], [-10.22, 1.27, 30.49], [-12.03, 4.68, 30.59], [-10.31, 3.46, 29.35], [-12.09, 0.41, 28.7], [-10.47, 1.69, 27.6], [-11.53, 4.28, 26.99], [-9.72, 5.37, 26.13], [-12.07, 2.26, 25.93], [-1.14, 4.9, 44.31], [-13.84, 0.8, 43.95], [-1.14, 3.01, 42.85], [-13.84, 4.5, 42.51], [-13.84, 1.52, 41.75], [-1.14, 4.04, 40.74], [-13.84, 5.26, 40.09], [-1.14, 1.85, 40.07], [-13.84, 3.05, 39.07], [-1.14, 0.29, 38.28], [-13.84, 4.61, 37.25], [-1.14, 2.49, 37.23], [-13.84, 1.28, 36.6], [-1.14, 4.23, 35.59], [-1.14, 1.75, 34.84], [-13.84, 0.17, 34.47], [-1.14, 3.6, 33.27], [-13.84, 2.01, 32.9], [-13.84, 5.05, 32.15], [-1.15, 2.51, 31.12], [-13.85, 1.27, 30.53], [-1.18, 4.71, 30.51], [-13.83, 3.53, 29.52], [-1.0, 0.76, 28.59], [-13.59, 1.93, 27.73], [-0.94, 4.08, 27.67], [-13.68, 5.21, 26.51], [-0.83, 2.33, 26.2]], "relaxed_positions_A": [[-9.54, 5.14, 6.89], [-4.99, 2.39, 6.89], [-8.6, 3.65, 7.7], [-5.92, 0.89, 7.7], [-7.41, 2.12, 7.7], [-7.12, 4.88, 7.7], [-5.33, 0.99, 9.49], [-9.18, 3.74, 9.49], [-6.98, 2.86, 10.83], [-7.54, 0.11, 10.83], [-6.03, 1.34, 11.22], [-8.48, 4.09, 11.22], [-5.19, 5.05, 12.04], [-9.33, 2.29, 12.04], [-6.91, 1.22, 13.14], [-7.6, 3.98, 13.14], [-6.07, 4.94, 13.96], [-8.44, 2.19, 13.96], [-5.11, 3.41, 14.35], [-9.4, 0.66, 14.35], [-7.72, 2.55, 15.69], [-6.8, 5.3, 15.69], [-9.4, 4.44, 17.04], [-5.11, 1.68, 17.04], [-8.44, 2.91, 17.42], [-6.07, 0.15, 17.42], [-7.6, 1.12, 18.24], [-6.91, 3.88, 18.24], [-9.3, 2.8, 19.37], [-5.17, 0.07, 19.34], [-8.52, 1.02, 20.16], [-6.07, 3.76, 20.12], [-7.51, 5.0, 20.56], [-6.94, 2.23, 20.58], [-5.21, 4.17, 21.83], [-9.18, 1.31, 21.88], [-7.02, 0.22, 23.58], [-7.24, 3.01, 23.44], [-5.82, 4.32, 23.56], [-8.42, 1.57, 23.65], [-4.93, 2.72, 24.56], [-9.5, 5.51, 24.59], [-4.7, 5.14, 6.89], [-0.15, 2.39, 6.89], [-3.76, 3.65, 7.7], [-1.08, 0.89, 7.7], [-2.57, 2.12, 7.7], [-2.28, 4.88, 7.7], [-0.5, 0.99, 9.49], [-4.35, 3.74, 9.49], [-2.14, 2.86, 10.83], [-2.7, 0.11, 10.83], [-1.19, 1.34, 11.22], [-3.64, 4.09, 11.22], [-0.35, 5.05, 12.04], [-4.49, 2.29, 12.04], [-2.07, 1.22, 13.14], [-2.77, 3.98, 13.14], [-1.23, 4.94, 13.96], [-3.61, 2.19, 13.96], [-0.27, 3.41, 14.35], [-4.56, 0.66, 14.35], [-2.88, 2.55, 15.69], [-1.96, 5.3, 15.69], [-4.56, 4.44, 17.04], [-0.27, 1.68, 17.04], [-3.61, 2.91, 17.42], [-1.23, 0.15, 17.42], [-2.77, 1.12, 18.24], [-2.07, 3.88, 18.24], [-4.49, 2.81, 19.34], [-0.37, 0.05, 19.33], [-3.63, 1.03, 20.14], [-1.18, 3.79, 20.11], [-2.67, 5.03, 20.58], [-2.14, 2.28, 20.53], [-0.45, 4.07, 21.91], [-4.22, 1.44, 21.96], [-1.96, 0.41, 23.55], [-2.52, 3.2, 23.65], [-0.98, 4.28, 23.65], [-3.5, 1.49, 23.67], [-0.19, 2.61, 24.56], [-4.48, 5.49, 24.33], [-14.38, 5.14, 6.89], [-9.82, 2.39, 6.89], [-13.44, 3.65, 7.7], [-10.76, 0.89, 7.7], [-12.24, 2.12, 7.7], [-11.96, 4.88, 7.7], [-10.17, 0.99, 9.49], [-14.02, 3.74, 9.49], [-11.81, 2.86, 10.83], [-12.37, 0.11, 10.83], [-10.87, 1.34, 11.22], [-13.32, 4.09, 11.22], [-10.02, 5.05, 12.04], [-14.17, 2.29, 12.04], [-11.75, 1.22, 13.14], [-12.44, 3.98, 13.14], [-10.91, 4.94, 13.96], [-13.28, 2.19, 13.96], [-9.95, 3.41, 14.35], [-14.24, 0.66, 14.35], [-12.55, 2.55, 15.69], [-11.63, 5.3, 15.69], [-14.24, 4.44, 17.04], [-9.95, 1.68, 17.04], [-13.28, 2.91, 17.42], [-10.91, 0.15, 17.42], [-12.44, 1.12, 18.24], [-11.75, 3.88, 18.24], [-14.18, 2.81, 19.35], [-10.02, 0.03, 19.36], [-13.3, 1.02, 20.16], [-10.84, 3.79, 20.27], [-12.41, 4.97, 20.52], [-11.84, 2.23, 20.59], [-10.23, 4.16, 21.94], [-14.13, 1.26, 21.89], [-11.76, 0.4, 23.2], [-12.53, 3.27, 23.19], [-11.02, 4.22, 23.96], [-13.15, 1.54, 23.53], [-9.91, 2.73, 24.05], [-14.14, 5.45, 24.64], [-4.56, 4.95, 44.3], [-2.75, 0.85, 43.94], [-4.56, 3.05, 42.84], [-2.75, 4.55, 42.51], [-2.75, 1.57, 41.74], [-4.56, 4.09, 40.74], [-2.75, 5.31, 40.09], [-4.56, 1.89, 40.06], [-2.75, 3.1, 39.06], [-4.56, 0.34, 38.27], [-2.75, 4.65, 37.24], [-4.56, 2.54, 37.22], [-2.75, 1.33, 36.59], [-4.56, 4.28, 35.59], [-4.56, 1.8, 34.83], [-2.75, 0.22, 34.46], [-4.56, 3.65, 33.26], [-2.75, 2.06, 32.9], [-2.75, 5.1, 32.14], [-4.55, 2.54, 31.12], [-2.73, 1.35, 30.44], [-4.52, 4.74, 30.53], [-2.72, 3.5, 29.36], [-4.51, 0.79, 28.66], [-2.69, 1.94, 27.38], [-4.54, 4.1, 27.77], [-2.7, 5.2, 26.98], [-4.72, 2.45, 26.21], [-8.19, 4.95, 44.3], [-6.37, 0.85, 43.94], [-8.19, 3.05, 42.84], [-6.38, 4.55, 42.51], [-6.37, 1.57, 41.74], [-8.19, 4.09, 40.74], [-6.38, 5.31, 40.09], [-8.19, 1.89, 40.06], [-6.37, 3.1, 39.06], [-8.19, 0.34, 38.27], [-6.37, 4.65, 37.24], [-8.19, 2.54, 37.22], [-6.38, 1.33, 36.59], [-8.19, 4.28, 35.59], [-8.19, 1.8, 34.83], [-6.38, 0.22, 34.46], [-8.19, 3.65, 33.26], [-6.37, 2.06, 32.9], [-6.37, 5.1, 32.14], [-8.2, 2.56, 31.12], [-6.38, 1.35, 30.55], [-8.2, 4.73, 30.48], [-6.37, 3.56, 29.5], [-8.3, 0.76, 28.64], [-6.41, 1.93, 27.74], [-8.36, 4.09, 27.62], [-6.43, 5.22, 27.08], [-8.21, 2.26, 26.21], [-11.82, 4.95, 44.3], [-10.0, 0.85, 43.94], [-11.82, 3.05, 42.84], [-10.0, 4.55, 42.51], [-10.0, 1.57, 41.74], [-11.82, 4.09, 40.74], [-10.01, 5.31, 40.09], [-11.82, 1.89, 40.06], [-10.0, 3.1, 39.06], [-11.82, 0.34, 38.27], [-10.0, 4.65, 37.24], [-11.82, 2.54, 37.22], [-10.0, 1.33, 36.59], [-11.82, 4.28, 35.59], [-11.82, 1.8, 34.83], [-10.0, 0.22, 34.46], [-11.82, 3.65, 33.26], [-10.0, 2.06, 32.9], [-10.0, 5.1, 32.14], [-11.82, 2.53, 31.09], [-9.99, 1.34, 30.48], [-11.81, 4.73, 30.49], [-10.05, 3.52, 29.39], [-11.81, 0.39, 28.52], [-10.2, 1.84, 27.61], [-11.67, 4.11, 26.54], [-9.76, 5.39, 26.29], [-11.89, 1.86, 25.93], [-0.93, 4.95, 44.3], [-13.63, 0.85, 43.94], [-0.93, 3.05, 42.84], [-13.63, 4.55, 42.51], [-13.63, 1.57, 41.74], [-0.93, 4.09, 40.74], [-13.63, 5.31, 40.09], [-0.93, 1.89, 40.06], [-13.63, 3.1, 39.06], [-0.93, 0.34, 38.27], [-13.63, 4.65, 37.24], [-0.93, 2.54, 37.22], [-13.63, 1.33, 36.59], [-0.93, 4.28, 35.59], [-0.93, 1.8, 34.83], [-13.63, 0.22, 34.46], [-0.93, 3.65, 33.26], [-13.63, 2.06, 32.9], [-13.63, 5.1, 32.14], [-0.93, 2.56, 31.12], [-13.65, 1.33, 30.51], [-0.97, 4.73, 30.46], [-13.61, 3.54, 29.45], [-0.86, 0.79, 28.61], [-13.46, 1.88, 27.7], [-0.78, 4.13, 27.61], [-13.66, 5.27, 26.36], [-0.67, 2.37, 26.17]], "largest_force_eV_per_A": 0.087}, "run_times": ["structure search with the learned potential PET-MAD and D3 (238 atoms): 657 s on 16 vCPUs (AMD EPYC).", "r²SCAN+rVV10 potentials and edges of a bulk crystal in our DFT code (14 atoms): 9 s on 16 vCPUs (Intel Xeon).", "HSE06 band edges of a bulk crystal in our DFT code (14 atoms): 10 s on 16 vCPUs (AMD EPYC).", "r²SCAN+rVV10 relaxation of a slab in our DFT code, 7 runs (112 to 238 atoms): 156 to 3,736 s each on 16 vCPUs (AMD EPYC).", "r²SCAN+rVV10 single point of a slab in our DFT code, 3 runs (238 atoms): 196 to 260 s each on 60 vCPUs (AMD EPYC).", "r²SCAN+rVV10 single point of a slab in our DFT code, 4 runs (112 to 126 atoms): 79 to 146 s each on 16 vCPUs (AMD EPYC)."]}